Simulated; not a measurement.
{"material": "R-3m Ba₂NF(10-14) on Amm2 BaTiO₃(100)", "family": "junctions of semiconductors and insulators", "design": {"substrate": "BaTiO3 Amm2", "film": "Ba2NF", "fit": 1}, "method": "One abrupt interface between two stoichiometric slabs in vacuum, at 0 K, with the film strained to the substrate. Indices are on the axes of each space group's standard setting. Each crystal was relaxed beforehand in r²SCAN+rVV10 in VASP. The learned potential PET-MAD ranked its faces and endings, and with D3 chose the arrangement, and but for magnetic metals and some other magnets set the film's thinning and inner displacements and each slab's far face, which DFT holds as they are. r²SCAN+rVV10 in our DFT code (PAW, 480 eV, dipole correction) relaxed up to 6 Å on each side of the interface, and the same atoms of each slab alone, for up to three pairs of endings. The values are those of the pair with the highest work of separation less the cost of its two cuts, which is the potential's less what the bare slabs gain in DFT. Band edges are those of the unstrained bulk crystals in HSE06, plus any spin–orbit shift from r²SCAN in VASP, lined up by the atoms' potentials in each slab's middle, and followed to the interface along any field there.", "check_against_measurements": {"summary": "The valence offsets were compared with published measurements on 103 pairs, whatever face was measured, and the conduction offsets on 40, many of them derived from measured gaps. They were 0.91 and 0.93 eV off (root mean square). Half of the valence offsets were within 0.38 eV, but 19 missed by over 1 eV, and the worst by 3.9 eV. Sorted afterwards, those with a face that is said to be made neutral by a partly filled plane, or with a warning of a field, did no better than predicting no change, and those with a gap of over 6 eV were about 1.2 eV off. The work and the dipole are unchecked. About a fifth of the library was added after this comparison: most of its magnets, ordered alloys and semimetals, every crystal of over 24 atoms, and those with Pr, Nd or a noble gas.", "properties": {"valence offset": {"bar": "missed, with a mean error in a change of 0.92 eV, against a bar of 0.35 and 1.76 for predicting no change", "least_change_taken_as_resolved": "0.95 eV"}, "conduction offset": {"bar": "missed, with a mean error in a change of 0.70 eV, against a bar of 0.35 and 1.42 for predicting no change", "least_change_taken_as_resolved": "0.95 eV"}}}, "known_limit": "Our DFT code often warns that a k-mesh, which is shifted off Γ, lacks the crystal's symmetry. For 107 bulk crystals with that warning, the HSE06 gaps were within 0.1 eV of VASP's. Its effect on the slabs is untested.", "warnings": ["Nothing tests how far the two crystals would react in time, or whether this interface could be grown. Other faces, endings or oxygen contents can give very different values."], "caution": "Some of these results are doubtful; see the notes after them.", "substrate": {"formula": "BaTiO3", "space_group": "Amm2", "lattice_lengths_A": [3.972, 5.668, 5.683], "face": "(100)", "cells_in_the_ending": 1, "outer_planes_before_relaxing": "TiO₂, BaO at 2.0 Å", "on_the_relaxed_bare_face": "each element's outermost atom lies at a depth of 0.0 Å for O, 0.1 Å for Ti and 1.9 Å for Ba", "hse06_gap_eV": 3.52, "r2scan_rvv10_gap_without_spin_orbit_coupling_eV": 2.44, "spin_orbit_coupling_included": true, "bare_ionisation_energy_eV": 7.5, "bare_electron_affinity_eV": 3.99}, "film": {"formula": "Ba2NF", "space_group": "R-3m", "lattice_lengths_A": [3.977, 3.977, 19.709], "face": "(10-14)", "cells_in_the_ending": 1, "outer_planes_before_relaxing": "Ba₂NF, Ba₂NF at 2.9 Å", "on_the_relaxed_bare_face": "each element's outermost atom lies at a depth of 0.0 Å for Ba, 0.1 Å for F and 0.3 Å for N", "note": "The lattice lengths are the unstrained crystal's, and the bare levels the strained film's.", "hse06_gap_eV": 1.84, "r2scan_rvv10_gap_without_spin_orbit_coupling_eV": 1.1, "spin_orbit_coupling_included": true, "bare_ionisation_energy_eV": 2.95, "bare_electron_affinity_eV": 1.11}, "fit": "1 cell of Ba₂NF(10-14) on 2 of BaTiO₃(100), with [1-210] along [011], in 32.2 Å² and 82 atoms; the film is strained by +0.9% and +0.1% in the plane and −0.2% along its normal", "values": {"valence_offset_eV": 1.87, "conduction_offset_eV": 0.2, "work_of_separation_J_per_m2": 3.17, "shortest_distance_across_A": 1.8, "interface_dipole_eV": -2.68, "alignment": "staggered (type II), with the lower conduction edge in BaTiO₃ and the higher valence edge in Ba₂NF"}, "standard_errors": {}, "definitions": {"valence_offset_eV": "The film's valence edge less the substrate's.", "conduction_offset_eV": "The film's conduction edge less the substrate's.", "work_of_separation_J_per_m2": "The energy to part the interface into two relaxed slabs, with the film still strained.", "shortest_distance_across_A": "The shortest distance between an atom of the substrate and one of the film.", "interface_dipole_eV": "How far joining raises the film's levels against the substrate's, from where a common vacuum level puts them."}, "search": ["the learned potential PET-MAD, with D3's dispersion, relaxed 32 placings of 2 pairs of endings, and has a work of separation of 3.21 J/m² for this one", "BaTiO₃ ends, before relaxing and in one cell of its face, in TiO₂, BaO at 2.0 Å", "Ba₂NF ends, before relaxing and in one cell of its face, in Ba₂NF, Ba₂NF at 2.9 Å"], "other_endings": [], "bonding": "shortest distance across 1.80 Å (N–Ti, the film's atom first); contacts within 1.17 times their covalent radii and 0.7 Å of both atoms' shortest: N–Ti 3.1 per nm² at 1.80 Å, F–Ti 3.1 per nm² at 2.39 Å, Ba–O 24.8 per nm² at 2.73–2.81 Å", "structure": {"cell_A": [[4.013, 0.0, 0.0], [0.021, 8.027, 0.0], [0.0, 0.0, 53.76]], "symbols": "Ba O Ti O O Ba O Ti O O Ba O Ti O O Ba O Ti O O Ba O Ti O O Ba O Ti O O Ba O Ti O O Ba O Ti O O Ba O Ti O O Ba O Ti O O Ba N F Ba Ba N F Ba Ba N F Ba Ba N F Ba Ba N F Ba Ba N F Ba Ba N F Ba Ba N F Ba", "substrate_atoms": 50, "positions_from_the_learned_potential_A": [[0.03, 8.02, 7.03], [2.07, 2.06, 6.98], [1.98, 1.97, 8.87], [2.05, 0.07, 8.89], [0.07, 2.05, 8.89], [0.01, 0.0, 10.92], [2.07, 2.06, 10.91], [1.97, 1.97, 12.88], [2.06, 0.08, 12.88], [0.09, 2.06, 12.88], [0.01, 0.01, 14.87], [2.07, 2.06, 14.87], [1.97, 1.97, 16.86], [2.06, 0.08, 16.86], [0.09, 2.06, 16.86], [0.01, 0.01, 18.84], [2.07, 2.06, 18.84], [1.98, 1.95, 20.87], [2.07, 0.05, 20.85], [0.09, 2.05, 20.82], [0.02, 0.11, 22.87], [2.07, 2.06, 22.74], [2.06, 2.04, 25.12], [2.09, 8.0, 24.96], [0.06, 2.06, 24.9], [0.02, 4.01, 7.03], [2.08, 6.08, 6.98], [1.99, 5.99, 8.87], [2.06, 4.08, 8.89], [0.08, 6.06, 8.89], [0.02, 4.02, 10.92], [2.08, 6.08, 10.91], [1.98, 5.98, 12.88], [2.07, 4.09, 12.88], [0.1, 6.07, 12.88], [0.02, 4.02, 14.87], [2.08, 6.08, 14.87], [1.98, 5.98, 16.86], [2.07, 4.09, 16.86], [0.1, 6.07, 16.86], [0.02, 4.02, 18.84], [2.08, 6.08, 18.84], [1.96, 5.99, 20.76], [2.08, 4.14, 20.85], [0.12, 6.08, 20.87], [0.04, 3.96, 22.84], [2.08, 6.07, 22.91], [2.03, 6.06, 24.7], [2.08, 4.13, 24.95], [0.1, 6.06, 24.97], [2.07, 2.57, 46.78], [0.06, 4.25, 46.45], [0.04, 0.36, 46.64], [2.08, 6.2, 46.6], [0.07, 4.46, 43.91], [2.08, 6.36, 43.95], [2.06, 2.29, 43.99], [0.05, 0.15, 43.85], [2.08, 6.42, 41.06], [0.05, 0.2, 41.05], [0.06, 4.22, 41.05], [2.06, 2.03, 41.02], [0.05, 0.37, 38.24], [2.06, 2.18, 38.24], [2.07, 6.2, 38.23], [0.06, 4.0, 38.21], [2.07, 2.35, 35.43], [0.06, 4.15, 35.42], [0.05, 0.15, 35.41], [2.07, 5.98, 35.39], [0.06, 4.32, 32.61], [2.07, 6.13, 32.6], [2.06, 2.12, 32.6], [0.07, 7.95, 32.57], [2.07, 6.25, 29.86], [0.05, 0.07, 29.86], [0.07, 4.07, 29.69], [2.06, 1.88, 29.7], [0.05, 0.04, 26.84], [2.07, 2.07, 26.92], [2.08, 6.04, 27.1], [0.06, 4.05, 26.81]], "relaxed_positions_A": [[0.03, 8.02, 7.03], [2.07, 2.06, 6.98], [1.98, 1.97, 8.87], [2.05, 0.07, 8.89], [0.07, 2.05, 8.89], [0.01, 0.0, 10.92], [2.07, 2.06, 10.91], [1.97, 1.97, 12.88], [2.06, 0.08, 12.88], [0.09, 2.06, 12.88], [0.01, 0.01, 14.87], [2.07, 2.06, 14.87], [1.97, 1.97, 16.86], [2.06, 0.08, 16.86], [0.09, 2.06, 16.86], [0.01, 0.01, 18.84], [2.07, 2.06, 18.84], [1.98, 1.95, 20.87], [2.06, 0.04, 20.85], [0.09, 2.05, 20.81], [0.02, 0.11, 22.88], [2.07, 2.06, 22.73], [2.06, 2.03, 25.15], [2.09, 8.0, 24.96], [0.06, 2.05, 24.91], [0.02, 4.01, 7.03], [2.08, 6.08, 6.98], [1.99, 5.99, 8.87], [2.06, 4.08, 8.89], [0.08, 6.06, 8.89], [0.02, 4.02, 10.92], [2.08, 6.08, 10.91], [1.98, 5.98, 12.88], [2.07, 4.09, 12.88], [0.1, 6.07, 12.88], [0.02, 4.02, 14.87], [2.08, 6.08, 14.87], [1.98, 5.98, 16.86], [2.07, 4.09, 16.86], [0.1, 6.07, 16.86], [0.02, 4.02, 18.84], [2.08, 6.08, 18.84], [1.97, 6.0, 20.78], [2.07, 4.14, 20.85], [0.11, 6.08, 20.87], [0.03, 3.95, 22.85], [2.08, 6.07, 22.9], [2.02, 6.05, 24.7], [2.08, 4.12, 24.95], [0.1, 6.05, 24.96], [2.07, 2.52, 46.76], [0.06, 4.2, 46.43], [0.04, 0.32, 46.62], [2.08, 6.16, 46.58], [0.07, 4.41, 43.89], [2.08, 6.32, 43.94], [2.06, 2.24, 43.97], [0.05, 0.11, 43.83], [2.08, 6.38, 41.04], [0.05, 0.16, 41.04], [0.06, 4.18, 41.03], [2.06, 1.98, 41.01], [0.05, 0.33, 38.23], [2.06, 2.14, 38.22], [2.07, 6.15, 38.21], [0.06, 3.96, 38.19], [2.07, 2.3, 35.41], [0.06, 4.11, 35.4], [0.05, 0.1, 35.4], [2.07, 5.94, 35.37], [0.06, 4.28, 32.59], [2.07, 6.09, 32.59], [2.06, 2.08, 32.58], [0.07, 7.91, 32.56], [2.07, 6.22, 29.84], [0.05, 0.06, 29.84], [0.06, 4.07, 29.67], [2.06, 1.89, 29.72], [0.05, 0.03, 26.86], [2.06, 2.07, 26.95], [2.08, 6.03, 27.09], [0.06, 4.04, 26.81]], "largest_force_eV_per_A": 0.018}, "notes_on_the_results": {"warnings": ["The slab of Ba₂NF carries a field, by which its levels are put 0.25 eV lower at the interface than in its middle. The values are less sure for that."]}, "run_times": ["structure search with the learned potential PET-MAD and D3 (82 atoms): 183 s on 16 vCPUs (Intel Xeon).", "r²SCAN+rVV10 potentials and edges of a bulk crystal in our DFT code, 2 runs (4 to 5 atoms): 5 to 17 s each on 16 vCPUs (AMD EPYC, Intel Xeon).", "HSE06 band edges of a bulk crystal in our DFT code, 2 runs (4 to 5 atoms): 5 to 19 s each on 16 vCPUs (AMD EPYC, Intel Xeon).", "r²SCAN+rVV10 relaxation of a slab in our DFT code, 3 runs (32 to 82 atoms): 69 to 121 s each on 16 vCPUs (AMD EPYC, Intel Xeon).", "r²SCAN+rVV10 single point of a slab in our DFT code, 3 runs (32 to 82 atoms): 26 to 268 s each on 16 vCPUs (AMD EPYC, Intel Xeon)."]}